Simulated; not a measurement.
{"material": "Ama2 Sr₂SnS₄(010) on Pca2₁ HfO₂(110)", "family": "junctions of semiconductors and insulators", "design": {"substrate": "HfO2 Pca2_1", "film": "Sr2SnS4", "fit": 1}, "method": "One abrupt interface between two stoichiometric slabs in vacuum, at 0 K, with the film strained to the substrate. Indices are on the axes of each space group's standard setting. Each crystal was relaxed beforehand in r²SCAN+rVV10 in VASP. The learned potential PET-MAD ranked its faces and endings, and with D3 chose the arrangement, and but for magnetic metals and some other magnets set the film's thinning and inner displacements and each slab's far face, which DFT holds as they are. r²SCAN+rVV10 in our DFT code (PAW, 480 eV, dipole correction) relaxed up to 6 Å on each side of the interface, and the same atoms of each slab alone, for up to three pairs of endings. The values are those of the pair with the highest work of separation less the cost of its two cuts, which is the potential's less what the bare slabs gain in DFT. Band edges are those of the unstrained bulk crystals in HSE06, plus any spin–orbit shift from r²SCAN in VASP, lined up by the atoms' potentials in each slab's middle, and followed to the interface along any field there.", "check_against_measurements": {"summary": "The valence offsets were compared with published measurements on 103 pairs, whatever face was measured, and the conduction offsets on 40, many of them derived from measured gaps. They were 0.91 and 0.93 eV off (root mean square). Half of the valence offsets were within 0.38 eV, but 19 missed by over 1 eV, and the worst by 3.9 eV. Sorted afterwards, those with a face that is said to be made neutral by a partly filled plane, or with a warning of a field, did no better than predicting no change, and those with a gap of over 6 eV were about 1.2 eV off. The work and the dipole are unchecked. About a fifth of the library was added after this comparison: most of its magnets, ordered alloys and semimetals, every crystal of over 24 atoms, and those with Pr, Nd or a noble gas.", "properties": {"valence offset": {"bar": "missed, with a mean error in a change of 0.92 eV, against a bar of 0.35 and 1.76 for predicting no change", "least_change_taken_as_resolved": "0.95 eV"}, "conduction offset": {"bar": "missed, with a mean error in a change of 0.70 eV, against a bar of 0.35 and 1.42 for predicting no change", "least_change_taken_as_resolved": "0.95 eV"}}}, "warnings": ["Nothing tests how far the two crystals would react in time, or whether this interface could be grown. Other faces, endings or oxygen contents can give very different values."], "caution": "Some of these results are doubtful; see the notes after them.", "substrate": {"formula": "HfO2", "space_group": "Pca2_1", "lattice_lengths_A": [5.223, 5.015, 5.037], "face": "(110)", "cells_in_the_ending": 1, "outer_planes_before_relaxing": "HfO₃, Hf at 0.4 Å, O at 0.9 Å, O at 1.3 Å", "on_the_relaxed_bare_face": "each element's outermost atom lies at a depth of 0.0 Å for O and 0.4 Å for Hf", "hse06_gap_eV": 6.04, "r2scan_rvv10_gap_without_spin_orbit_coupling_eV": 4.95, "spin_orbit_coupling_included": true, "bare_ionisation_energy_eV": 7.11, "bare_electron_affinity_eV": 1.07}, "film": {"formula": "Sr2SnS4", "space_group": "Ama2", "lattice_lengths_A": [9.994, 10.327, 7.275], "face": "(010)", "cells_in_the_ending": 1, "outer_planes_before_relaxing": "Sr, S₂ at 0.7 Å, Sr at 2.0 Å, SnS₂ at 2.3 Å (the cut goes through a plane of Sr₂, and leaves it partly filled, with Sr)", "on_the_relaxed_bare_face": "each element's outermost atom lies at a depth of 0.0 Å for Sr, 0.0 Å for S and 1.7 Å for Sn", "note": "The lattice lengths are the unstrained crystal's, and the bare levels the strained film's.", "hse06_gap_eV": 3.59, "r2scan_rvv10_gap_without_spin_orbit_coupling_eV": 3.03, "spin_orbit_coupling_included": true, "bare_ionisation_energy_eV": 5.44, "bare_electron_affinity_eV": 1.86}, "fit": "1 cell of Sr₂SnS₄(010) on 2 of HfO₂(110), with [001] along [1-10], in 72.9 Å² and 176 atoms; the film is strained by +0.8% and −0.5% in the plane and −0.1% along its normal", "values": {"valence_offset_eV": 1.05, "conduction_offset_eV": -1.41, "work_of_separation_J_per_m2": 1.14, "shortest_distance_across_A": 2.26, "interface_dipole_eV": -0.62, "alignment": "straddling (type I), with the lower conduction edge in Sr₂SnS₄ and the higher valence edge in Sr₂SnS₄"}, "standard_errors": {}, "definitions": {"valence_offset_eV": "The film's valence edge less the substrate's.", "conduction_offset_eV": "The film's conduction edge less the substrate's.", "work_of_separation_J_per_m2": "The energy to part the interface into two relaxed slabs, with the film still strained.", "shortest_distance_across_A": "The shortest distance between an atom of the substrate and one of the film.", "interface_dipole_eV": "How far joining raises the film's levels against the substrate's, from where a common vacuum level puts them."}, "search": ["the learned potential PET-MAD, with D3's dispersion, relaxed 64 placings of 2 pairs of endings, and has a work of separation of 1.19 J/m² for this one", "HfO₂ ends, before relaxing and in one cell of its face, in HfO₃, Hf at 0.4 Å, O at 0.9 Å, O at 1.3 Å", "Sr₂SnS₄ ends, before relaxing and in one cell of its face, in Sr, S₂ at 0.7 Å, Sr at 2.0 Å, SnS₂ at 2.3 Å (the cut goes through a plane of Sr₂, and leaves it partly filled, with Sr)"], "other_endings": ["in the same DFT with HfO₂ ending in O, Hf₂O at 0.6 Å, O₂ at 0.9 Å, HfO₃ at 2.4 Å, which ranks 0.13 J/m² behind: valence offset +1.84 eV, conduction offset −0.62 eV, dipole +0.11 eV and work of separation 1.14 J/m², with a bare ionisation energy of 7.17 eV for HfO₂ and Sr–O nearest across (its joined cell's furthest atom, of O, moved 0.71 Å)"], "bonding": "shortest distance across 2.26 Å (Sr–O, the film's atom first); contacts within 1.17 times their covalent radii and 0.7 Å of both atoms' shortest: Sr–O 8.2 per nm² at 2.26–2.83 Å, S–Hf 5.5 per nm² at 2.59–2.94 Å", "structure": {"cell_A": [[0.0, 7.24, 0.0], [-10.074, 0.0, 0.0], [0.0, 0.0, 51.2]], "symbols": "O O O Hf Hf O O Hf Hf O O O O O O Hf Hf O O Hf Hf O O O O O O Hf Hf O O Hf Hf O O O O O O Hf Hf O O Hf Hf O O O O O O Hf Hf O O Hf Hf O O O O O O Hf Hf O O Hf Hf O O O O O O Hf Hf O O Hf Hf O O O O O O Hf Hf O O Hf Hf O O O O O O Hf Hf O O Hf Hf O O O O O O Hf Hf O O Hf Hf O O O Sr S S Sr Sn S S S S Sn Sr S S Sr Sr S S Sr Sn S S S S Sn Sr S S Sr Sr S S Sr Sn S S S S Sn Sr S S Sr Sr S S Sr Sn S S S S Sn Sr S S Sr", "substrate_atoms": 120, "positions_from_the_learned_potential_A": [[-3.82, 3.31, 6.6], [-1.64, 0.47, 6.63], [-1.22, 3.24, 6.77], [-5.0, 4.9, 7.04], [-5.1, 1.58, 7.08], [-4.19, 6.81, 7.12], [-1.77, 5.32, 7.93], [-2.51, 3.36, 8.35], [-2.5, 7.16, 8.37], [-3.76, 1.67, 8.7], [-4.29, 4.51, 8.8], [-1.22, 1.63, 8.81], [-3.78, 6.79, 10.18], [-1.81, 3.94, 10.22], [-1.26, 6.7, 10.32], [-5.02, 1.24, 10.49], [-5.06, 5.04, 10.64], [-4.33, 3.07, 11.08], [-1.82, 1.58, 11.53], [-2.52, 6.87, 12.03], [-2.52, 3.38, 12.16], [-3.78, 5.2, 12.31], [-4.34, 0.69, 12.38], [-1.26, 5.09, 12.42], [-3.78, 3.04, 13.82], [-1.82, 0.19, 13.86], [-1.26, 2.92, 13.93], [-5.03, 4.74, 14.08], [-5.03, 1.25, 14.21], [-4.34, 6.54, 14.71], [-1.82, 5.05, 15.15], [-2.52, 3.11, 15.65], [-2.52, 6.85, 15.78], [-3.78, 1.43, 15.93], [-4.34, 4.16, 16.0], [-1.26, 1.32, 16.04], [-3.78, 6.51, 17.44], [-1.82, 3.67, 17.48], [-1.26, 6.39, 17.55], [-5.03, 0.98, 17.7], [-5.03, 4.72, 17.82], [-4.34, 2.78, 18.31], [-1.81, 1.28, 18.78], [-2.53, 6.57, 19.24], [-2.53, 3.09, 19.38], [-3.78, 4.92, 19.55], [-4.31, 0.43, 19.63], [-1.27, 4.78, 19.67], [-3.76, 2.78, 21.05], [-1.8, 7.03, 21.09], [-1.27, 2.66, 21.17], [-5.05, 4.44, 21.48], [-5.03, 1.05, 21.44], [-4.39, 6.3, 22.01], [-1.71, 4.84, 22.76], [-2.51, 2.83, 22.86], [-2.61, 6.69, 22.93], [-3.76, 1.2, 23.05], [-4.27, 3.78, 23.28], [-1.31, 0.97, 23.25], [-8.86, 3.31, 6.6], [-6.67, 0.47, 6.63], [-6.25, 3.24, 6.77], [-10.04, 4.9, 7.04], [-0.06, 1.58, 7.08], [-9.23, 6.81, 7.12], [-6.81, 5.32, 7.93], [-7.55, 3.36, 8.35], [-7.53, 7.16, 8.37], [-8.8, 1.67, 8.7], [-9.32, 4.51, 8.8], [-6.26, 1.63, 8.81], [-8.82, 6.79, 10.18], [-6.85, 3.94, 10.22], [-6.3, 6.7, 10.32], [-10.05, 1.24, 10.49], [-0.02, 5.04, 10.64], [-9.37, 3.07, 11.08], [-6.86, 1.58, 11.53], [-7.55, 6.87, 12.03], [-7.55, 3.38, 12.16], [-8.81, 5.2, 12.31], [-9.38, 0.69, 12.38], [-6.29, 5.09, 12.42], [-8.81, 3.04, 13.82], [-6.86, 0.19, 13.86], [-6.29, 2.92, 13.93], [-10.07, 4.74, 14.08], [-10.07, 1.25, 14.21], [-9.38, 6.54, 14.71], [-6.86, 5.05, 15.15], [-7.55, 3.11, 15.65], [-7.55, 6.85, 15.78], [-8.81, 1.43, 15.93], [-9.38, 4.16, 16.0], [-6.29, 1.32, 16.04], [-8.81, 6.51, 17.44], [-6.86, 3.67, 17.48], [-6.29, 6.39, 17.55], [-10.07, 0.98, 17.7], [-10.07, 4.72, 17.82], [-9.37, 2.78, 18.31], [-6.85, 1.28, 18.77], [-7.56, 6.58, 19.25], [-7.53, 3.11, 19.38], [-8.82, 4.91, 19.56], [-9.39, 0.36, 19.67], [-6.3, 4.82, 19.68], [-8.8, 2.71, 21.0], [-6.79, 7.12, 21.07], [-6.31, 2.69, 21.12], [-10.06, 4.43, 21.33], [-0.03, 0.94, 21.53], [-9.32, 6.16, 22.14], [-6.84, 4.75, 22.61], [-7.68, 2.81, 22.81], [-7.44, 6.73, 22.92], [-8.75, 1.06, 23.04], [-9.47, 3.65, 23.11], [-6.31, 1.22, 23.21], [-4.88, 4.54, 44.6], [-7.29, 2.96, 44.5], [-2.18, 5.5, 44.57], [-1.96, 0.78, 43.1], [-7.3, 1.18, 42.92], [-5.52, 6.77, 42.89], [-9.26, 7.04, 42.86], [-3.95, 2.91, 42.45], [-0.21, 3.06, 42.15], [-2.09, 4.45, 42.39], [-7.8, 4.7, 41.98], [-7.15, 2.18, 40.72], [-2.22, 6.19, 40.72], [-4.74, 0.69, 40.06], [-9.72, 0.88, 39.97], [-7.29, 6.25, 39.4], [-2.24, 2.06, 39.32], [-2.26, 4.63, 38.07], [-7.28, 4.54, 37.74], [-5.33, 3.14, 37.7], [-9.24, 3.15, 37.71], [-4.2, 6.77, 37.21], [-0.3, 6.76, 37.21], [-2.25, 0.92, 37.18], [-7.3, 1.01, 36.84], [-7.28, 5.68, 35.6], [-2.25, 2.63, 35.51], [-4.76, 4.36, 34.88], [-9.8, 4.36, 34.88], [-7.29, 2.63, 34.24], [-2.24, 5.68, 34.16], [-2.26, 1.01, 32.91], [-7.28, 0.92, 32.58], [-5.33, 6.76, 32.54], [-9.24, 6.77, 32.55], [-4.2, 3.15, 32.05], [-0.3, 3.14, 32.06], [-2.25, 4.54, 32.02], [-7.3, 4.63, 31.69], [-7.28, 2.06, 30.44], [-2.25, 6.25, 30.36], [-4.79, 0.89, 29.69], [-9.64, 0.53, 29.78], [-7.15, 5.96, 29.06], [-2.04, 1.93, 28.82], [-2.42, 4.7, 27.86], [-6.8, 4.72, 27.0], [-4.94, 3.36, 27.71], [-7.97, 3.03, 25.73], [-3.21, 6.64, 25.64], [-10.05, 6.64, 27.19], [-1.64, 0.98, 26.62], [-5.04, 1.91, 25.11], [-6.9, 6.58, 25.45], [-1.94, 3.05, 25.44], [-9.96, 5.12, 24.76]], "relaxed_positions_A": [[-3.82, 3.31, 6.6], [-1.64, 0.47, 6.63], [-1.22, 3.24, 6.77], [-5.0, 4.9, 7.04], [-5.1, 1.58, 7.08], [-4.19, 6.81, 7.12], [-1.77, 5.32, 7.93], [-2.51, 3.36, 8.35], [-2.5, 7.16, 8.37], [-3.76, 1.67, 8.7], [-4.29, 4.51, 8.8], [-1.22, 1.63, 8.81], [-3.78, 6.79, 10.18], [-1.81, 3.94, 10.22], [-1.26, 6.7, 10.32], [-5.02, 1.24, 10.49], [-5.06, 5.04, 10.64], [-4.33, 3.07, 11.08], [-1.82, 1.58, 11.53], [-2.52, 6.87, 12.03], [-2.52, 3.38, 12.16], [-3.78, 5.2, 12.31], [-4.34, 0.69, 12.38], [-1.26, 5.09, 12.42], [-3.78, 3.04, 13.82], [-1.82, 0.19, 13.86], [-1.26, 2.92, 13.93], [-5.03, 4.74, 14.08], [-5.03, 1.25, 14.21], [-4.34, 6.54, 14.71], [-1.82, 5.05, 15.15], [-2.52, 3.11, 15.65], [-2.52, 6.85, 15.78], [-3.78, 1.43, 15.93], [-4.34, 4.16, 16.0], [-1.26, 1.32, 16.04], [-3.78, 6.51, 17.44], [-1.82, 3.67, 17.48], [-1.26, 6.39, 17.55], [-5.03, 0.98, 17.7], [-5.03, 4.72, 17.82], [-4.35, 2.78, 18.32], [-1.82, 1.28, 18.77], [-2.53, 6.57, 19.25], [-2.53, 3.09, 19.38], [-3.79, 4.92, 19.55], [-4.32, 0.42, 19.63], [-1.28, 4.78, 19.67], [-3.76, 2.78, 21.04], [-1.82, 7.03, 21.09], [-1.27, 2.65, 21.16], [-5.06, 4.44, 21.47], [-5.03, 1.05, 21.44], [-4.41, 6.3, 22.01], [-1.71, 4.83, 22.75], [-2.5, 2.82, 22.86], [-2.63, 6.69, 22.94], [-3.76, 1.2, 23.05], [-4.27, 3.78, 23.27], [-1.3, 0.95, 23.26], [-8.86, 3.31, 6.6], [-6.67, 0.47, 6.63], [-6.25, 3.24, 6.77], [-10.04, 4.9, 7.04], [-0.06, 1.58, 7.08], [-9.23, 6.81, 7.12], [-6.81, 5.32, 7.93], [-7.55, 3.36, 8.35], [-7.53, 7.16, 8.37], [-8.8, 1.67, 8.7], [-9.32, 4.51, 8.8], [-6.26, 1.63, 8.81], [-8.82, 6.79, 10.18], [-6.85, 3.94, 10.22], [-6.3, 6.7, 10.32], [-10.05, 1.24, 10.49], [-0.02, 5.04, 10.64], [-9.37, 3.07, 11.08], [-6.86, 1.58, 11.53], [-7.55, 6.87, 12.03], [-7.55, 3.38, 12.16], [-8.81, 5.2, 12.31], [-9.38, 0.69, 12.38], [-6.29, 5.09, 12.42], [-8.81, 3.04, 13.82], [-6.86, 0.19, 13.86], [-6.29, 2.92, 13.93], [-10.07, 4.74, 14.08], [-10.07, 1.25, 14.21], [-9.38, 6.54, 14.71], [-6.86, 5.05, 15.15], [-7.55, 3.11, 15.65], [-7.55, 6.85, 15.78], [-8.81, 1.43, 15.93], [-9.38, 4.16, 16.0], [-6.29, 1.32, 16.04], [-8.81, 6.51, 17.44], [-6.86, 3.67, 17.48], [-6.29, 6.39, 17.55], [-10.07, 0.98, 17.7], [-10.07, 4.72, 17.82], [-9.38, 2.78, 18.32], [-6.86, 1.28, 18.76], [-7.56, 6.57, 19.25], [-7.53, 3.1, 19.38], [-8.82, 4.91, 19.56], [-9.4, 0.34, 19.67], [-6.3, 4.82, 19.68], [-8.8, 2.72, 20.99], [-6.8, 7.13, 21.06], [-6.31, 2.68, 21.12], [-10.06, 4.43, 21.32], [-0.03, 0.94, 21.54], [-9.33, 6.15, 22.16], [-6.86, 4.74, 22.59], [-7.68, 2.81, 22.81], [-7.44, 6.72, 22.91], [-8.75, 1.06, 23.03], [-9.48, 3.64, 23.1], [-6.3, 1.22, 23.21], [-4.88, 4.54, 44.63], [-7.28, 2.96, 44.53], [-2.18, 5.5, 44.6], [-1.95, 0.78, 43.13], [-7.3, 1.18, 42.95], [-5.52, 6.77, 42.92], [-9.26, 7.04, 42.89], [-3.95, 2.91, 42.48], [-0.21, 3.06, 42.18], [-2.09, 4.45, 42.42], [-7.79, 4.7, 42.01], [-7.15, 2.18, 40.75], [-2.22, 6.19, 40.75], [-4.74, 0.69, 40.09], [-9.72, 0.88, 40.0], [-7.28, 6.25, 39.43], [-2.24, 2.06, 39.35], [-2.26, 4.63, 38.1], [-7.28, 4.54, 37.77], [-5.33, 3.14, 37.73], [-9.24, 3.15, 37.74], [-4.2, 6.77, 37.24], [-0.29, 6.76, 37.24], [-2.24, 0.92, 37.21], [-7.3, 1.01, 36.87], [-7.28, 5.68, 35.63], [-2.24, 2.63, 35.54], [-4.76, 4.36, 34.91], [-9.8, 4.36, 34.91], [-7.28, 2.63, 34.27], [-2.24, 5.68, 34.19], [-2.26, 1.01, 32.94], [-7.28, 0.92, 32.61], [-5.33, 6.76, 32.57], [-9.24, 6.77, 32.58], [-4.2, 3.15, 32.08], [-0.29, 3.14, 32.09], [-2.24, 4.54, 32.05], [-7.3, 4.63, 31.72], [-7.28, 2.06, 30.47], [-2.24, 6.25, 30.39], [-4.8, 0.88, 29.71], [-9.64, 0.53, 29.79], [-7.16, 5.95, 29.07], [-2.03, 1.91, 28.81], [-2.39, 4.69, 27.86], [-6.79, 4.72, 27.0], [-4.93, 3.37, 27.72], [-7.97, 3.04, 25.72], [-3.2, 6.63, 25.64], [-10.03, 6.64, 27.19], [-1.62, 0.98, 26.6], [-5.04, 1.9, 25.11], [-6.9, 6.57, 25.44], [-1.95, 3.05, 25.43], [-9.97, 5.14, 24.72]], "largest_force_eV_per_A": 0.017}, "notes_on_the_results": {"warnings": ["Sr₂SnS₄'s bare levels, and so the dipole, are those of its partly filled plane, and may be far from a real surface's. So may the line-up, where the crystals hardly bond.", "The joined cell has rearranged, moving an atom of Sr in Sr₂SnS₄ by 2.8 Å, and another search could end elsewhere."]}, "run_times": ["structure search with the learned potential PET-MAD and D3 (176 atoms): 617 s on 16 vCPUs (AMD EPYC).", "r²SCAN+rVV10 potentials and edges of a bulk crystal in our DFT code, 2 runs (12 to 14 atoms): 10 s each on 16 vCPUs (AMD EPYC, Intel Xeon).", "HSE06 band edges of a bulk crystal in our DFT code, 2 runs (12 to 14 atoms): 11 to 14 s each on 16 vCPUs (AMD EPYC).", "r²SCAN+rVV10 relaxation of a slab in our DFT code, 5 runs (56 to 176 atoms): 36 to 1,373 s each on 16 vCPUs (Intel Xeon).", "r²SCAN+rVV10 single point of a slab in our DFT code, 5 runs (56 to 176 atoms): 33 to 368 s each on 16 vCPUs (Intel Xeon)."]}